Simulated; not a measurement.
{"property": "the segregation of a surface solute to a step, and its effect on the step's energy", "crystal": "fcc Cu", "terrace": "(111)", "step": "the A step (close-packed, with a square microfacet)", "guest": "Si", "series": ["Solutes at the A step (close-packed, with a square microfacet) on Cu(111), by the guest", "Si as a solute at steps, by the surface and its step"], "method": "Plane-wave PAW DFT in VASP 6.6.1, in r²SCAN+rVV10, PBEsol and RPBE, with the datasets Si and Cu (made for PBE), a cutoff of 400 eV and 0.3 eV of first-order Methfessel–Paxton smearing, from which the energies are extrapolated to none. In rVV10, b is 11.95. PBEsol relaxed the atoms, keeping their symmetry, until no force passed 0.020 eV/Å, with rough real-space projectors and 8 k-points in the whole zone. Each method's energy is a single point on that structure, stretched to the method's own bulk lattice, on 40 k-points in PBEsol and as dense a mesh in the others. The runs have no spin. There is no spin–orbit, zero-point or thermal term. No reconstruction was tried, though some real faces and edges have one. The slab is a (557) vicinal face of 84 atoms, about 5 layers thick with its lowest 42 atoms held, whose terraces are 12.4 Å wide. It has one guest in each 7.6 Å along the steps. The k-mesh is about 1.4 times as dense each way as our usual one. All sites share that cell and k-mesh, and the single points have a dipole correction.", "definitions": "The guest took the place of one Cu atom in the top layer: in the terrace's middle, in the step's edge, or in its foot, which is the lower terrace's first bare row. It was also added against the step, where the next row would begin, and in each sort of hollow in the terrace's middle. Those slabs have one more Cu atom, which is counted at the bulk metal's energy, as if it came from a kink. Deeper sites, kinks and pairs of guests weren't tried, and any of them may lie lower. The binding is the lowest energy in the terrace's middle less the lowest at the step, so a positive one means that the guest gathers at steps. The ratio of occupancies is the Boltzmann factor of that alone, for dilute guests in equilibrium. The change in the step's energy is for moving one guest from the terraces to each 7.6 Å of step. Distances are PBEsol's, with the edge and the terrace's plane taken at the unrelaxed sites, and neighbours' coordinates are along the step, across it towards the lower terrace, and up from the terrace. A change in the work function is from the clean slab's, is converged only to about 0.04 eV, and is left out where a run's density hadn't settled enough for that.", "known_errors": "This method missed our check against 30 observations of whether a guest gathers at steps, which asked it to beat always guessing steps. The sign of r²SCAN+rVV10's binding was right in 27 of the 29 that it was run on, and PBEsol's and RPBE's in 28 of 30, exactly as many as by that guess. Every wrong sign was that of a binding within about 0.06 eV of zero, and r²SCAN+rVV10's for Fe in Pt compared unlike magnetic states. The test is weak: only two of the observed guests stay on terraces, several were seen as rows and not as single atoms, and it doesn't test the binding's size. Those counts are for our usual k-mesh. On a denser one, r²SCAN+rVV10's binding of S on Cu(100) goes from just under zero to 0.02 eV, which makes that sign wrong too. The cell's size is the largest numerical error that we found. In PBEsol tests of guests on Cu, Mo and Ru, terraces about 1.5 times as wide moved the binding by 0.01 to 0.12 eV, which is 5 to 40% of those over 0.1 eV. From five to seven layers, that of Cu in Mo ranged from 0.30 to 0.35 eV. From five to eight, that of In in Cu fell from 0.13 to 0.09 eV, though on a denser k-mesh only from 0.11 to 0.10. Denser meshes moved four guests' bindings by at most 0.02 eV (17%), but that of S on a thinner slab of Cu(100) from 0.03 to 0.06 eV. For 40 guests on Cu and Ag that we chose for their sensitivity to the mesh, one 1.4 times as dense each way as our usual one moved the bindings by a median of 0.03 eV and by at most 0.05 eV, and those over 0.1 eV by 4 to 30%. On Al, a mesh 1.7 times as dense each way as our usual one moved them by up to 0.05 eV, which took that of Ag from 0.25 to 0.20 eV (20%). Relaxing in each method moved those of In and O on Cu, which have no spin, by under 0.01 eV (5%). In r²SCAN+rVV10 it lowered that of Mo in Cu, whose moment differs between methods, by 0.03 eV (19%). Randomly moved starts found no lower site in four cases.", "binding_to_the_step_eV": {"r²SCAN+rVV10": -0.01, "PBEsol": -0.03, "RPBE": -0.04}, "agreement": "Its sign is too close to tell in at least one method, which is within 0.05 eV of zero.", "energies_relative_to_that_in_the_terrace_eV": {"in the edge": {"r²SCAN+rVV10": 0.01, "PBEsol": 0.03, "RPBE": 0.04}, "in the foot": {"r²SCAN+rVV10": 0.21, "PBEsol": 0.17, "RPBE": 0.16}, "added against the step": {"r²SCAN+rVV10": 0.4, "PBEsol": 0.43, "RPBE": 0.38}, "added on the terrace": {"r²SCAN+rVV10": 1.44, "PBEsol": 1.47, "RPBE": 1.26}}, "lowest_at_the_step": {"r²SCAN+rVV10": "in the edge", "PBEsol": "in the edge", "RPBE": "in the edge"}, "check_of_the_k_mesh": "On the relaxations' mesh, which is about 2.1 times as coarse each way, PBEsol's binding changes by -70 meV (265%), and its energies relative to the terrace by up to 98 meV.", "log10_of_the_ratio_of_the_best_step_site's_occupancy_to_the_best_terrace_site's": {"25 °C": {"r²SCAN+rVV10": -0.1, "PBEsol": -0.4, "RPBE": -0.7}, "200 °C": {"r²SCAN+rVV10": -0.1, "PBEsol": -0.3, "RPBE": -0.4}, "400 °C": {"r²SCAN+rVV10": -0.1, "PBEsol": -0.2, "RPBE": -0.3}}, "change_in_the_step's_energy_at_this_coverage_meV_per_ang": {"r²SCAN+rVV10": 1, "PBEsol": 3, "RPBE": 5}, "clean_step_energy_from_thicker_slabs_meV_per_ang": {"r²SCAN+rVV10": 132, "PBEsol": 125, "RPBE": 91}, "sites": [{"site": 1, "place": "in the terrace", "nearest_atoms": "6 Cu of the terrace at 2.47 to 2.51 Å and 3 Cu beneath the surface at 2.52 Å", "above_the_terrace's_plane_ang": -0.03, "energy_relative_to_that_in_the_terrace_eV": {"r²SCAN+rVV10": 0.0, "PBEsol": 0.0, "RPBE": 0.0}, "change_in_the_work_function_eV": {"PBEsol": -0.01}, "neighbours_from_the_guest_ang": ["Cu -1.25 -2.14 0.02", "Cu 1.25 -2.14 0.02", "Cu -1.25 2.14 0.00", "Cu 1.25 2.14 0.00", "Cu 2.51 0.00 0.01", "Cu -2.51 0.00 0.01", "Cu -1.26 -0.73 -2.06", "Cu 1.26 -0.73 -2.06", "Cu 0.00 1.45 -2.06"]}, {"site": 2, "place": "in the edge", "nearest_atoms": "2 Cu of the terrace at 2.40 Å, 2 Cu beneath the surface at 2.42 Å, 1 Cu of the foot at 2.46 Å and 2 Cu of the edge at 2.47 Å", "beyond_the_edge_ang": -0.19, "above_the_edge_ang": -0.15, "energy_relative_to_that_in_the_terrace_eV": {"r²SCAN+rVV10": 0.01, "PBEsol": 0.03, "RPBE": 0.04}, "change_in_the_work_function_eV": {"PBEsol": 0.06}, "neighbours_from_the_guest_ang": ["Cu 1.26 -2.05 0.11", "Cu -1.26 -2.05 0.11", "Cu 1.26 -0.52 -2.00", "Cu -1.26 -0.52 -2.00", "Cu 0.00 1.67 -1.80", "Cu 2.47 0.11 0.02", "Cu -2.47 0.11 0.02"]}, {"site": 3, "place": "in the foot", "nearest_atoms": "1 Cu of the edge at 2.44 Å, 2 Cu of the terrace at 2.45 Å, 2 Cu of the foot at 2.51 Å and 5 Cu beneath the surface at 2.53 to 2.58 Å", "beyond_the_edge_ang": 1.54, "above_the_edge_ang": -2.02, "energy_relative_to_that_in_the_terrace_eV": {"r²SCAN+rVV10": 0.21, "PBEsol": 0.17, "RPBE": 0.16}, "change_in_the_work_function_eV": {"PBEsol": -0.01}, "neighbours_from_the_guest_ang": ["Cu 0.00 -1.60 1.84", "Cu 1.25 2.11 -0.06", "Cu -1.25 2.11 -0.06", "Cu 2.51 -0.04 0.01", "Cu -2.51 -0.04 0.01", "Cu 0.00 1.37 -2.12", "Cu 1.25 -0.80 -2.10", "Cu -1.25 -0.80 -2.10", "Cu 1.27 -2.25 -0.11", "Cu -1.27 -2.25 -0.11"]}, {"site": 4, "place": "added against the step", "nearest_atoms": "2 Cu of the foot at 2.33 Å, 2 Cu of the edge at 2.37 Å and 1 Cu of the terrace at 2.41 Å", "beyond_the_edge_ang": 1.96, "above_the_edge_ang": -0.24, "energy_relative_to_that_in_the_terrace_eV": {"r²SCAN+rVV10": 0.4, "PBEsol": 0.43, "RPBE": 0.38}, "neighbours_from_the_guest_ang": ["Cu 1.34 -0.46 -1.85", "Cu -1.34 -0.46 -1.85", "Cu 1.27 -1.99 0.17", "Cu -1.27 -1.99 0.17", "Cu 0.00 1.69 -1.71", "Cu 0.00 -2.66 -1.87"]}, {"site": 5, "place": "added on the terrace, in an hcp hollow", "nearest_atoms": "3 Cu of the terrace at 2.27 to 2.28 Å", "above_the_terrace's_plane_ang": 1.66, "energy_relative_to_that_in_the_terrace_eV": {"r²SCAN+rVV10": 1.44, "PBEsol": 1.47, "RPBE": 1.26}, "neighbours_from_the_guest_ang": ["Cu 1.32 0.72 -1.70", "Cu -1.32 0.72 -1.70", "Cu 0.00 -1.54 -1.69", "Cu 0.00 2.84 -1.67"]}, {"site": 6, "place": "added on the terrace, in an fcc hollow", "nearest_atoms": "3 Cu of the terrace at 2.27 to 2.29 Å", "above_the_terrace's_plane_ang": 1.66, "energy_above_this_place's_lowest_in_the_relaxations_eV": {"PBEsol": 0.0}}], "clean_slab_in_PBEsol": {"work_function_eV": 4.78, "atom_of_the_terrace": {"neighbours_within_3.0_ang": 9, "filled_d_states'_centre_relative_to_the_Fermi_level_eV": -2.59}, "atom_of_the_foot": {"neighbours_within_3.0_ang": 10, "filled_d_states'_centre_relative_to_the_Fermi_level_eV": -2.65}, "atom_of_the_edge": {"neighbours_within_3.0_ang": 7, "filled_d_states'_centre_relative_to_the_Fermi_level_eV": -2.41}}, "bulk_lattices_ang": {"r²SCAN+rVV10": {"a": 3.571}, "PBEsol": {"a": 3.57}, "RPBE": {"a": 3.677}}, "run_times": ["r²SCAN+rVV10 fit of a bulk lattice, in VASP (1 atoms): 269 s on 16 vCPUs (AMD EPYC).", "PBEsol fit of a bulk lattice, in VASP (1 atoms): 50 s on 16 vCPUs (AMD EPYC).", "RPBE fit of a bulk lattice, in VASP (1 atoms): 55 s on 16 vCPUs (AMD EPYC).", "PBEsol relaxation of a slab, in VASP (28 atoms): 550 s on 16 vCPUs (AMD EPYC).", "PBEsol relaxation of a slab, in VASP, 6 runs (84 to 85 atoms): 459 to 1,675 s each on 32 vCPUs (AMD EPYC, Intel Xeon).", "PBEsol single point of a slab, in VASP, 7 runs (84 to 85 atoms): 1,011 to 3,162 s each on 32 vCPUs (AMD EPYC, Intel Xeon).", "r²SCAN+rVV10 single point of a slab, in VASP, 5 runs (84 to 85 atoms): 2,257 to 3,578 s each on 32 vCPUs (AMD EPYC, Intel Xeon).", "RPBE single point of a slab, in VASP, 5 runs (84 to 85 atoms): 1,182 to 2,390 s each on 32 vCPUs (AMD EPYC, Intel Xeon)."]}